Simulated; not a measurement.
{"material": "P4/mmm SrNb₄O₆(001) on R3m InSe(0001)", "family": "metals on semiconductors and insulators", "design": {"substrate": "InSe R3m", "film": "SrNb4O6", "fit": 1}, "method": "One abrupt interface between two stoichiometric slabs in vacuum, at 0 K, with the film strained to the substrate. Indices are on the axes of each space group's standard setting. Each crystal was relaxed beforehand in r²SCAN+rVV10 in VASP. The learned potential PET-MAD ranked its faces and endings, and with D3 chose the arrangement, and but for magnetic metals and some other magnets set the film's thinning and inner displacements and each slab's far face, which DFT holds as they are. r²SCAN+rVV10 in our DFT code (PAW, 480 eV, dipole correction) relaxed up to 6 Å on each side of the interface, and the same atoms of each slab alone, for up to three pairs of endings. The values are those of the pair with the highest work of separation less the cost of its two cuts, which is the potential's. Band edges are those of the unstrained bulk crystals in HSE06, plus any spin–orbit shift from r²SCAN in VASP, lined up by the atoms' potentials in each slab's middle, and followed to the interface along any field there.", "check_against_measurements": {"summary": "The barriers were compared with published measurements on 249 pairs, whatever face was measured and with a pair's two barriers related by its measured gap, and were 0.45 eV off for electrons and 0.53 for holes (root mean square), with the largest misses on wide gaps. Their differences between two substrates under one metal beat predicting none, though for electrons only narrowly without the gaps of over 5 eV, but those between two metals on one substrate didn't: they were 0.44 eV off against 0.38, though 70% of those measured at 0.2 eV or more had the right sign. The works were compared with those of 62 pairs, mostly from liquid drops on ceramics or glass and then raised by 28% (the median by which the solid metals' calculated surface energies exceed their liquids' measured surface tensions), and were 0.76 J/m² too high on average, most of all on nitrides, SiC and diamond, and their differences were worse than predicting none (1.04 against 0.54 J/m²). The dipole is unchecked. Where two metals' barriers were calculated to differ by 0.65 eV or more, the measured difference was typically a third of that, so a ranking of metals is the calculation's, and may not hold in real contacts. The 25 electron barriers that were calculated at 0.6 eV or less, with 1.5 eV or more for holes, were 0.5 eV too low on average. About a fifth of the library was added after this comparison: most of its magnets, ordered alloys and semimetals, every crystal of over 24 atoms, and those with Pr, Nd or a noble gas. Eleven electron barriers with those metals, seven of them Cr's, were then 0.77 eV off, or 0.43 without Cr on BN, which was 2.2 eV too low. Three more were stopped unfinished.", "properties": {"electron barrier": {"bar": "missed, with an error in a change of substrate of 0.63 eV, against a bar of 0.40 and 1.31 for predicting no change", "least_change_taken_as_resolved": "0.65 eV"}, "hole barrier": {"bar": "missed, with an error in a change of substrate of 0.80 eV, against a bar of 0.40 and 1.71 for predicting no change", "least_change_taken_as_resolved": "0.8 eV"}}, "failed": {"a barrier's change between two metals on one substrate": "an error of 0.44 eV, against a bar of 0.40 and 0.38 for predicting no change", "work of separation": "an error in a change of 1.04 J/m², against a bar of 0.45 and 0.54 for predicting no change"}}, "known_limit": "Against measurements of liquid metals on crystals with a gap, this method's works of separation did worse than predicting no change. They are those of ideal, clean faces, and can be many times the measured ones, above all on diamond, SiC and nitrides. Where a line on other endings gives only their values, their warnings weren't printed. Such an ending may have a field, charge in its bands, next to no gap or rearranged atoms, as about half of those in a test of junctions did. Our DFT code often warns that a k-mesh, which is shifted off Γ, lacks the crystal's symmetry. For 107 bulk crystals with that warning, the HSE06 gaps were within 0.1 eV of VASP's. Its effect on the slabs is untested.", "warnings": ["Nothing tests whether the two crystals would react, or whether this interface could be grown. Other faces, endings or oxygen contents can give very different values."], "caution": "Some of these results are doubtful; see the notes after them.", "substrate": {"formula": "InSe", "space_group": "R3m", "lattice_lengths_A": [4.022, 4.022, 25.297], "face": "(0001)", "cells_in_the_ending": 1, "outer_planes_before_relaxing": "Se, In at 1.3 Å", "hse06_gap_eV": 1.12, "r2scan_rvv10_gap_without_spin_orbit_coupling_eV": 0.8, "spin_orbit_coupling_included": true, "bare_ionisation_energy_eV": 5.68, "bare_electron_affinity_eV": 4.55}, "film": {"formula": "SrNb4O6", "space_group": "P4/mmm", "lattice_lengths_A": [4.162, 4.162, 16.19], "face": "(001)", "cells_in_the_ending": 1, "outer_planes_before_relaxing": "SrO, NbO₂ at 2.0 Å", "note": "The lattice lengths are the unstrained crystal's, and the bare levels the strained film's.", "bare_work_function_eV": 1.82}, "fit": "5 cells of SrNb₄O₆(001) on 6 of InSe(0001), with [100] along [1-210], in 84.1 Å² and 182 atoms; the film is strained by +0.4% and −3.4% in the plane and +0.9% along its normal", "values": {"electron_barrier_eV": -0.25, "hole_barrier_eV": 1.38, "work_of_separation_J_per_m2": 0.86, "shortest_distance_across_A": 3.0, "interface_dipole_eV": -2.48}, "standard_errors": {"electron_barrier_eV": 0.25, "hole_barrier_eV": 0.25, "interface_dipole_eV": 0.25}, "definitions": {"electron_barrier_eV": "The substrate's conduction edge less the Fermi level.", "hole_barrier_eV": "The Fermi level less the substrate's valence edge.", "work_of_separation_J_per_m2": "The energy to part the interface into two relaxed slabs, with the film still strained.", "shortest_distance_across_A": "The shortest distance between an atom of the substrate and one of the film.", "interface_dipole_eV": "How far joining raises the film's levels against the substrate's, from where a common vacuum level puts them.", "standard_errors": "Rough allowances for tied endings, a field in a slab, charge in r²SCAN's bands or a semimetal's gap on the k-mesh. They aren't statistical, and leave out the method's own error."}, "search": ["the learned potential PET-MAD, with D3's dispersion, relaxed 32 placings of 2 pairs of endings, and has a work of separation of 1.00 J/m² for this one", "InSe ends, before relaxing and in one cell of its face, in Se, In at 1.3 Å", "SrNb₄O₆ ends, before relaxing and in one cell of its face, in SrO, NbO₂ at 2.0 Å"], "other_endings": ["in the same DFT with SrNb₄O₆ ending in NbO₂, Nb₂O at 2.2 Å, which ranks 0.28 J/m² behind: electron barrier −0.33 eV, hole barrier 1.46 eV, dipole −1.37 eV and work of separation 0.57 J/m² (its joined cell's furthest atom, of Se, moved 0.35 Å; less sure, for charge in r²SCAN's own bands and a negative barrier)"], "bonding": "shortest distance across 3.00 Å (Sr–Se, the film's atom first); contacts within 1.17 times their covalent radii and 0.7 Å of both atoms' shortest: Sr–Se 10.7 per nm² at 3.00–3.58 Å", "structure": {"cell_A": [[4.022, 0.0, 0.0], [0.0, 20.899, 0.0], [0.0, 0.0, 53.76]], "symbols": "Se In In Se Se In In Se Se In In Se Se In In Se Se In In Se Se In In Se Se In In Se Se In In Se Se In In Se Se In In Se Se In In Se Se In In Se Se In In Se Se In In Se Se In In Se Se In In Se Se In In Se Se In In Se O O Nb Nb Nb O Nb O O O Nb Nb Nb O O Sr O Nb O O O Sr O O Nb Nb Nb O Nb O O O Nb Nb Nb O O Sr O Nb O O O Sr O O Nb Nb Nb O Nb O O O Nb Nb Nb O O Sr O Nb O O O Sr O O Nb Nb Nb O Nb O O O Nb Nb Nb O O Sr O Nb O O O Sr O O Nb Nb Nb O Nb O O O Nb Nb Nb O O Sr O Nb O O O Sr", "substrate_atoms": 72, "positions_from_the_learned_potential_A": [[2.02, 3.49, 7.12], [0.0, 2.33, 8.4], [4.02, 2.32, 11.19], [4.02, 0.0, 12.46], [4.02, 2.32, 15.57], [2.01, 1.16, 16.84], [2.01, 1.16, 19.62], [4.02, 2.32, 20.9], [2.01, 1.16, 24.0], [4.02, 20.9, 25.2], [2.08, 3.35, 28.03], [2.11, 1.03, 29.41], [0.0, 6.97, 7.12], [2.02, 5.81, 8.4], [2.01, 5.81, 11.19], [2.01, 3.48, 12.46], [2.01, 5.81, 15.57], [0.0, 4.64, 16.84], [4.02, 4.64, 19.62], [2.01, 5.81, 20.9], [4.02, 4.64, 24.0], [2.01, 3.48, 25.22], [0.02, 6.91, 28.09], [0.06, 4.53, 29.34], [2.02, 10.46, 7.12], [0.0, 9.29, 8.4], [4.02, 9.29, 11.19], [4.02, 6.97, 12.46], [4.02, 9.29, 15.57], [2.01, 8.13, 16.84], [2.01, 8.13, 19.62], [4.02, 9.29, 20.9], [2.01, 8.13, 24.0], [4.02, 6.97, 25.23], [2.03, 10.4, 28.09], [2.03, 8.08, 29.55], [0.0, 13.94, 7.12], [2.02, 12.78, 8.4], [2.01, 12.77, 11.19], [2.01, 10.45, 12.46], [2.01, 12.77, 15.57], [0.0, 11.61, 16.84], [4.02, 11.61, 19.62], [2.01, 12.77, 20.9], [4.02, 11.61, 24.0], [2.01, 10.45, 25.24], [0.06, 14.04, 28.1], [0.02, 11.64, 29.38], [2.02, 17.42, 7.12], [0.0, 16.26, 8.4], [4.02, 16.25, 11.19], [4.02, 13.93, 12.46], [4.02, 16.25, 15.57], [2.01, 15.09, 16.84], [2.01, 15.09, 19.62], [4.02, 16.25, 20.9], [2.01, 15.09, 24.0], [4.02, 13.94, 25.24], [2.07, 17.47, 28.06], [2.07, 15.22, 29.51], [0.0, 0.01, 7.12], [2.02, 19.74, 8.4], [2.01, 19.74, 11.19], [2.01, 17.42, 12.46], [2.01, 19.74, 15.57], [0.0, 18.58, 16.84], [4.02, 18.58, 19.62], [2.01, 19.74, 20.9], [4.02, 18.58, 24.0], [2.01, 17.42, 25.24], [0.09, 20.84, 27.99], [0.05, 18.59, 29.44], [3.98, 14.3, 46.64], [1.97, 16.39, 46.61], [1.97, 14.3, 46.49], [3.98, 14.3, 44.56], [1.97, 16.38, 44.58], [3.98, 16.39, 44.38], [1.97, 14.3, 42.36], [3.98, 14.3, 42.36], [1.97, 16.39, 42.36], [3.98, 16.39, 40.31], [3.98, 14.3, 40.22], [1.97, 16.39, 40.22], [1.97, 14.3, 38.25], [3.98, 14.3, 38.08], [1.97, 16.39, 38.08], [3.98, 16.48, 36.22], [1.97, 14.32, 36.15], [1.97, 14.4, 34.18], [3.98, 14.37, 34.23], [1.97, 16.39, 34.13], [1.97, 13.88, 32.36], [4.01, 16.72, 32.14], [3.98, 10.12, 46.64], [1.97, 12.21, 46.61], [1.97, 10.12, 46.49], [3.98, 10.12, 44.56], [1.97, 12.2, 44.58], [3.98, 12.21, 44.38], [1.97, 10.12, 42.36], [3.98, 10.12, 42.36], [1.97, 12.21, 42.36], [3.98, 12.21, 40.31], [3.98, 10.12, 40.22], [1.97, 12.21, 40.22], [1.97, 10.12, 38.25], [3.98, 10.12, 38.08], [1.97, 12.21, 38.08], [3.98, 12.37, 36.26], [1.97, 9.85, 36.12], [1.98, 10.23, 34.22], [3.99, 10.19, 34.19], [1.98, 12.2, 34.45], [1.98, 10.28, 32.27], [3.98, 12.33, 32.39], [3.98, 5.94, 46.64], [1.97, 8.03, 46.61], [1.97, 5.94, 46.49], [3.98, 5.94, 44.56], [1.97, 8.02, 44.58], [3.98, 8.03, 44.38], [1.97, 5.94, 42.36], [3.98, 5.94, 42.36], [1.97, 8.03, 42.36], [3.98, 8.03, 40.31], [3.98, 5.94, 40.22], [1.97, 8.03, 40.22], [1.97, 5.94, 38.25], [3.98, 5.94, 38.08], [1.97, 8.03, 38.08], [3.99, 8.06, 36.3], [1.98, 6.04, 36.1], [1.98, 6.06, 34.11], [3.99, 6.01, 34.19], [1.98, 8.05, 33.89], [1.99, 5.45, 32.33], [4.01, 8.54, 32.15], [3.98, 1.76, 46.64], [1.97, 3.85, 46.61], [1.97, 1.76, 46.49], [3.98, 1.76, 44.56], [1.97, 3.84, 44.58], [3.98, 3.85, 44.38], [1.97, 1.76, 42.36], [3.98, 1.76, 42.36], [1.97, 3.85, 42.36], [3.98, 3.85, 40.31], [3.98, 1.76, 40.22], [1.97, 3.85, 40.22], [1.97, 1.76, 38.25], [3.98, 1.76, 38.08], [1.97, 3.85, 38.08], [3.99, 4.03, 36.24], [1.94, 1.49, 36.15], [1.97, 1.87, 34.24], [3.97, 1.82, 34.22], [1.97, 3.84, 34.48], [1.9, 1.9, 32.31], [4.0, 3.94, 32.37], [3.98, 18.48, 46.64], [1.97, 20.57, 46.61], [1.97, 18.48, 46.49], [3.98, 18.48, 44.56], [1.97, 20.56, 44.58], [3.98, 20.57, 44.38], [1.97, 18.48, 42.36], [3.98, 18.48, 42.36], [1.97, 20.57, 42.36], [3.98, 20.57, 40.31], [3.98, 18.48, 40.22], [1.97, 20.56, 40.22], [1.97, 18.48, 38.25], [3.98, 18.48, 38.08], [1.97, 20.57, 38.08], [3.97, 20.62, 36.29], [1.99, 18.45, 36.07], [1.98, 18.59, 34.1], [4.0, 18.57, 34.11], [1.98, 20.6, 33.98], [2.0, 18.25, 32.21], [3.99, 0.01, 32.24]], "relaxed_positions_A": [[2.02, 3.49, 7.12], [0.0, 2.33, 8.4], [4.02, 2.32, 11.19], [4.02, 0.0, 12.46], [4.02, 2.32, 15.57], [2.01, 1.16, 16.84], [2.01, 1.16, 19.62], [4.02, 2.32, 20.9], [2.01, 1.16, 24.0], [4.02, 20.87, 25.18], [2.01, 3.38, 27.97], [2.01, 1.08, 29.25], [0.0, 6.97, 7.12], [2.02, 5.81, 8.4], [2.01, 5.81, 11.19], [2.01, 3.48, 12.46], [2.01, 5.81, 15.57], [0.0, 4.64, 16.84], [4.02, 4.64, 19.62], [2.01, 5.81, 20.9], [4.02, 4.64, 24.0], [2.01, 3.48, 25.21], [-0.0, 6.88, 28.02], [-0.0, 4.49, 29.25], [2.02, 10.46, 7.12], [0.0, 9.29, 8.4], [4.02, 9.29, 11.19], [4.02, 6.97, 12.46], [4.02, 9.29, 15.57], [2.01, 8.13, 16.84], [2.01, 8.13, 19.62], [4.02, 9.29, 20.9], [2.01, 8.13, 24.0], [4.02, 6.99, 25.23], [2.02, 10.53, 28.05], [2.01, 7.91, 29.35], [0.0, 13.94, 7.12], [2.02, 12.78, 8.4], [2.01, 12.77, 11.19], [2.01, 10.45, 12.46], [2.01, 12.77, 15.57], [0.0, 11.61, 16.84], [4.02, 11.61, 19.62], [2.01, 12.77, 20.9], [4.02, 11.61, 24.0], [2.01, 10.49, 25.27], [1.98, 13.55, 27.8], [0.0, 10.95, 29.64], [2.02, 17.42, 7.12], [0.0, 16.26, 8.4], [4.02, 16.25, 11.19], [4.02, 13.93, 12.46], [4.02, 16.25, 15.57], [2.01, 15.09, 16.84], [2.01, 15.09, 19.62], [4.02, 16.25, 20.9], [2.01, 15.09, 24.0], [4.02, 14.02, 25.49], [2.0, 17.35, 28.08], [1.99, 15.41, 29.75], [0.0, 0.01, 7.12], [2.02, 19.74, 8.4], [2.01, 19.74, 11.19], [2.01, 17.42, 12.46], [2.01, 19.74, 15.57], [0.0, 18.58, 16.84], [4.02, 18.58, 19.62], [2.01, 19.74, 20.9], [4.02, 18.58, 24.0], [2.01, 17.36, 25.26], [0.0, 20.89, 27.91], [-0.01, 18.69, 29.28], [4.0, 14.25, 46.58], [1.98, 16.34, 46.56], [1.99, 14.26, 46.44], [4.0, 14.25, 44.51], [1.99, 16.33, 44.53], [4.0, 16.34, 44.33], [1.99, 14.25, 42.31], [4.0, 14.25, 42.31], [1.99, 16.34, 42.31], [4.0, 16.34, 40.25], [4.0, 14.25, 40.17], [1.99, 16.34, 40.16], [1.99, 14.25, 38.19], [4.0, 14.25, 38.03], [1.99, 16.34, 38.02], [4.0, 16.39, 36.18], [1.99, 14.37, 36.08], [1.99, 14.37, 34.09], [4.0, 14.35, 34.17], [1.99, 16.37, 33.91], [1.99, 13.78, 32.32], [4.01, 16.73, 31.98], [4.0, 10.07, 46.58], [1.98, 12.16, 46.56], [1.99, 10.08, 46.44], [4.0, 10.07, 44.51], [1.99, 12.15, 44.53], [4.0, 12.16, 44.33], [1.99, 10.07, 42.31], [4.0, 10.07, 42.31], [1.99, 12.16, 42.31], [4.0, 12.16, 40.25], [4.0, 10.07, 40.17], [1.99, 12.16, 40.16], [1.99, 10.07, 38.19], [4.0, 10.07, 38.03], [1.99, 12.16, 38.02], [4.0, 12.3, 36.17], [1.99, 9.84, 36.09], [1.99, 10.19, 34.17], [4.0, 10.17, 34.16], [1.99, 12.17, 34.44], [2.0, 10.19, 32.26], [4.0, 12.33, 32.31], [4.0, 5.89, 46.58], [1.98, 7.98, 46.56], [1.99, 5.9, 46.44], [4.0, 5.89, 44.51], [1.99, 7.97, 44.53], [4.0, 7.98, 44.33], [1.99, 5.89, 42.31], [4.0, 5.89, 42.31], [1.99, 7.98, 42.31], [4.0, 7.98, 40.25], [4.0, 5.89, 40.17], [1.99, 7.98, 40.16], [1.99, 5.89, 38.19], [4.0, 5.89, 38.03], [1.99, 7.98, 38.02], [4.0, 8.01, 36.17], [1.99, 5.96, 36.05], [1.99, 6.01, 34.05], [4.0, 5.94, 34.14], [1.99, 8.0, 33.92], [1.99, 5.44, 32.26], [4.01, 8.58, 32.01], [4.0, 1.71, 46.58], [1.98, 3.8, 46.56], [1.99, 1.72, 46.44], [4.0, 1.71, 44.51], [1.99, 3.79, 44.53], [4.0, 3.8, 44.33], [1.99, 1.71, 42.31], [4.0, 1.71, 42.31], [1.99, 3.8, 42.31], [4.0, 3.8, 40.25], [4.0, 1.71, 40.17], [1.99, 3.8, 40.16], [1.99, 1.71, 38.19], [4.0, 1.71, 38.03], [1.99, 3.8, 38.02], [4.0, 3.94, 36.15], [1.98, 1.57, 36.12], [1.99, 1.78, 34.17], [3.99, 1.76, 34.19], [1.99, 3.78, 34.34], [1.96, 1.68, 32.27], [4.01, 3.9, 32.36], [4.0, 18.43, 46.58], [1.98, 20.52, 46.56], [1.99, 18.44, 46.44], [4.0, 18.43, 44.51], [1.99, 20.51, 44.53], [4.0, 20.52, 44.33], [1.99, 18.43, 42.31], [4.0, 18.43, 42.31], [1.99, 20.52, 42.31], [4.0, 20.52, 40.25], [4.0, 18.43, 40.17], [1.99, 20.52, 40.16], [1.99, 18.43, 38.19], [4.0, 18.43, 38.03], [1.99, 20.52, 38.02], [4.0, 20.59, 36.18], [1.99, 18.34, 36.05], [1.99, 18.51, 34.07], [4.0, 18.5, 34.08], [1.99, 20.54, 34.16], [1.99, 18.54, 32.15], [4.02, -0.23, 32.26]], "largest_force_eV_per_A": 0.024}, "notes_on_the_results": {"warnings": ["The Fermi level has reached r²SCAN's own conduction band, whose carriers hold it back, so the barriers are less sure. The edges are read just behind the relaxed atoms.", "A negative barrier's size isn't reliable, since the edges were corrected after the charge had settled, and the k-mesh misses the band's extremum. It means that there is little or no barrier, and that the other is about the gap.", "The joined cell has rearranged, moving an atom of In in InSe by 2.0 Å, and another search could end elsewhere."]}, "run_times": ["structure search with the learned potential PET-MAD and D3 (182 atoms): 311 s on 16 vCPUs (AMD EPYC).", "r²SCAN+rVV10 potentials and edges of a bulk crystal in our DFT code (4 atoms): 8 s on 16 vCPUs (Intel Xeon).", "HSE06 band edges of a bulk crystal in our DFT code (4 atoms): 13 s on 16 vCPUs (AMD EPYC).", "r²SCAN+rVV10 relaxation of a slab in our DFT code, 3 runs (72 to 182 atoms): 68 to 3,441 s each on 16 vCPUs (AMD EPYC, Intel Xeon).", "r²SCAN+rVV10 single point of a slab in our DFT code (182 atoms): 475 s on 60 vCPUs (AMD EPYC).", "r²SCAN+rVV10 single point of a slab in our DFT code (72 atoms): 177 s on 16 vCPUs (Intel Xeon).", "r²SCAN+rVV10 relaxation of a slab in our DFT code, 4 runs (110 to 182 atoms): 498 to 6,474 s each on 16 vCPUs (AMD EPYC, Intel Xeon).", "r²SCAN+rVV10 single point of a slab in our DFT code, 2 runs (110 atoms): 501 to 523 s each on 16 vCPUs (AMD EPYC, Intel Xeon).", "r²SCAN+rVV10 single point of a slab in our DFT code (182 atoms): 1,041 s on 60 vCPUs (AMD EPYC)."]}